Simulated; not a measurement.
{"reaction": "Ti(CH3CH(CH3)O)4 + CH3OH → Ti(CH3CH(CH3)O)3(CH3O) + CH3CH(CH3)OH", "what": "Protolysis in the gas: the CH3O of CH3OH takes the place of CH3CH(CH3)O on Ti, and that leaves with its H.", "abbreviations": {"CH3CH(CH3)O": "isopropoxide"}, "about": "One reaction of two uncharged molecules in the gas. The first is a precursor for atomic layer or chemical vapour deposition, a fragment of one or the product of its earlier exchanges, and the other a co-reactant, etchant, by-product or radical that it may meet. Such reactions run where doses overlap, and are only analogues of those on a surface. The reaction was listed by rule, so the same pair may react faster in another way, and its molecules may never have been made. Each is taken as a monomer, though some, such as BH3 and many of Al's, dimerise. Formulas show which atoms are joined, and no multiple bonds.", "method": {"program": "PySCF 2.15.1, in Gaussian basis sets with density fitting. Elements beyond Kr have scalar-relativistic core potentials, and lighter ones no relativity.", "search": "The learned potential OrbMol-v2 searched each molecule's shapes, conformers and spins. It sought the path from random guesses with the bonds half made, and by drawing the free molecules together, and followed each saddle down on both sides. Isomers of one complex are taken to interconvert freely.", "structures": "The lowest few forms of each molecule and the lowest path's saddles were relaxed in ωB97X-D3(BJ), in def2-TZVP with def2-SVP on C and H. So were that path's intermediates, and the reactants' complex and the deepest one where the potential binds them by over 34 kJ/mol, in one whole spin. That functional also gave the harmonic vibrations (by finite differences), the dipoles, the Mayer bond orders and the Hirshfeld charges, whose free atoms are spherical, spin-restricted Hartree–Fock ones.", "energies": "Single points on those structures in def2-TZVPD, with no counterpoise correction. ωB97M-V is the main method, and each molecule has the spin that is lowest in it. Open shells are unrestricted, and so is a singlet saddle, pair's complex or molecule with a partly filled d shell, where ωB97X-D3(BJ) finds that lower. Those states were tested for stability only in that functional, from which the others start. The d⁰ molecules of Cr, Ru and Os were tested too, unless a doubt says otherwise, but are taken as open shells only where all four functionals prefer that by 8 kJ/mol or more, since exact exchange favours it. Other singlet molecules are restricted and untested. r²SCAN has no exact exchange, and usually puts barriers too low. Spin–orbit coupling is left out, but for the levels of free O, OH and halogen atoms, which are from separate first-order PBE0 runs in our DFT code.", "thermal_terms": "Ideal gases at 1 bar, of rigid rotors with unscaled harmonic vibrations, each in one conformer. The entropy of modes under about 100 cm⁻¹ is damped by Grimme's formula. All the methods share these terms.", "rates": "Transition-state theory from the free reactants over each saddle, with Eckart's tunnelling. That is in series with their meeting, as hard spheres 5 Å across, and with the products' parting, by detailed balance with such a meeting (or for a single product, with its falling apart at kT/h). They're forward rates, in the limit of high pressure, with any complex in a steady state. An error of 10 kJ/mol changes one eightfold at 300 °C. The shared entropies' error can be tenfold too, and isn't in the spread."}, "known_errors": ["Against measurements on small molecules, ωB97M-V missed three of our five marks. Its reaction enthalpies are off by 7 kJ/mol on average (8%) in 27 cases with no transition metal, which passed, and by 20 (24%) in 14 with one, which missed. Its 16 rates of abstraction are off threefold on average, which passed. Its 12 other rates are off twentyfold, and their changes between like cases by 106%, which missed. The worst are its only two of transition metals: Ti(NMe2)4 with NH3 is ten million times too slow, for no known reason, and Fe(CO)4 with H2, which changes spin, 20,000 times too fast. Its 20 activation energies are off by 7 kJ/mol (42%), which missed. In that order CCSD(T), which lacks that Ti case, is off by 6%, 16%, elevenfold, eightfold and 21%. Four more cases have no calculated rate. Nearly all the rates are of silanes and germanes, and none is of Mo, W, Ru, Rh or Ir, nor of an exchange between centres, a silylation, an addition to an oxo or a transfer of O.", "In 47 random cases with a rate, most of them small, a separate search from other random starts gave one over ten times higher in 1 (2%), by 300,000 times, and over ten times lower in 2.", "DFT refines only the potential's lowest saddle for a stage, unless that fails. "], "molecules": {"Ti(CH3CH(CH3)O)4": {"spin": "singlet", "reacting_bonds": ["Ti–O 1.80 Å, order 0.97"], "dipole_D": 1.96, "symmetry_number": 1}, "CH3OH": {"spin": "singlet", "reacting_bonds": ["H–O 0.96 Å, order 0.98"], "dipole_D": 1.78, "symmetry_number": 1}, "Ti(CH3CH(CH3)O)3(CH3O)": {"spin": "singlet", "reacting_bonds": ["Ti–O 1.80 Å, order 0.97"], "dipole_D": 2.63, "symmetry_number": 1}, "CH3CH(CH3)OH": {"spin": "singlet", "reacting_bonds": ["H–O 0.96 Å, order 0.98"], "dipole_D": 1.7, "symmetry_number": 1}}, "reaction_enthalpy_at_298_K_kJ_mol": {"ωB97M-V": 4.8, "PW6B95-D3(BJ)": 4.8, "PBE0-D3(BJ)": 4.7, "r²SCAN-D4": 2.8, "range": "2.0 kJ/mol, of values near zero", "signs": "agree"}, "of_which_zero_point_kJ_mol": 0.2, "reaction_entropy_at_298_K_J_mol_K": 23.9, "ωB97M-V_reaction_free_energy_at_1_bar_kJ_mol": {"100 °C": -4.4, "200 °C": -7.2, "300 °C": -10.1, "400 °C": -13.0}, "paths": [{"whole_spin": "singlet", "tries": 224, "path": "The lowest found. A lower one may exist.", "stages": [{"saddle_between": "the reactants' complex and the products' complex, by descents on the potential, whose saddle is like this one", "imaginary_mode_cm-1": "885i", "enthalpy_over_the_free_reactants_at_298_K_kJ_mol": {"ωB97M-V": 1.9, "PW6B95-D3(BJ)": 9.3, "PBE0-D3(BJ)": 0.4, "r²SCAN-D4": -9.0, "range": "18.3 kJ/mol, of values near zero", "signs": "differ"}, "of_which_zero_point_kJ_mol": -3.7, "entropy_at_298_K_J_mol_K": -184.8, "parting": ["Ti–O 2.08 Å, order 0.56", "H–O 1.21 Å, order 0.45"], "forming": ["Ti–O 2.05 Å, order 0.58", "H–O 1.19 Å, order 0.47"], "charge_on_the_first_reactants_atoms_e": 0.0, "structure_Å": "Ti 0.00 0.00 0.00; C -2.33 0.91 -2.98; H -2.05 0.18 -3.76; H -1.55 1.68 -2.93; H -3.28 1.39 -3.29; C -2.49 0.21 -1.63; H -2.77 0.96 -0.87; C -3.55 -0.89 -1.67; H -3.64 -1.37 -0.68; H -4.54 -0.47 -1.94; H -3.29 -1.66 -2.41; O -1.25 -0.36 -1.25; C -1.93 3.24 1.82; H -1.87 4.32 2.03; H -1.92 2.70 2.78; H -2.88 3.02 1.32; C -0.76 2.79 0.96; H 0.19 3.01 1.49; C -0.73 3.49 -0.40; H 0.12 3.13 -0.99; H -0.63 4.58 -0.27; H -1.66 3.30 -0.95; O -0.84 1.39 0.77; C -0.27 -0.56 3.56; H -0.76 -0.81 4.51; H 0.82 -0.60 3.72; H -0.54 0.46 3.27; C -0.68 -1.54 2.46; H -0.39 -2.56 2.76; C -2.18 -1.52 2.19; H -2.74 -1.81 3.09; H -2.49 -0.50 1.89; H -2.43 -2.22 1.38; O 0.04 -1.25 1.27; C 3.35 2.57 1.13; H 4.07 2.45 0.31; H 2.71 3.44 0.89; H 3.90 2.79 2.06; C 2.50 1.32 1.27; H 1.77 1.47 2.09; C 3.33 0.08 1.58; H 4.07 -0.10 0.79; H 3.86 0.20 2.54; H 2.68 -0.81 1.66; O 1.75 1.13 0.07; C 1.39 -0.81 -2.66; H 1.25 0.17 -3.16; H 2.32 -1.26 -3.05; H 0.54 -1.45 -2.92; O 1.47 -0.67 -1.26; H 2.00 0.27 -0.72"}], "lowest_complexes_found": [{"what": "the products' complex", "enthalpy_over_the_free_reactants_at_298_K_kJ_mol": {"ωB97M-V": -42.0, "PW6B95-D3(BJ)": -35.9, "PBE0-D3(BJ)": -34.0, "r²SCAN-D4": -41.8, "range": "8.0 kJ/mol, 21% of their mean size", "signs": "agree"}, "entropy_at_298_K_J_mol_K": -167.3, "parting": ["Ti–O 2.36 Å, order 0.29", "H–O 2.06 Å, order 0.00"], "forming": ["Ti–O 1.85 Å, order 0.88", "H–O 0.97 Å, order 0.91"], "charge_on_the_first_reactants_atoms_e": 0.04}, {"what": "the reactants' complex", "enthalpy_over_the_free_reactants_at_298_K_kJ_mol": {"ωB97M-V": -38.2, "PW6B95-D3(BJ)": -30.9, "PBE0-D3(BJ)": -30.4, "r²SCAN-D4": -37.9, "range": "7.8 kJ/mol, 23% of their mean size", "signs": "agree"}, "entropy_at_298_K_J_mol_K": -166.7, "parting": ["Ti–O 1.86 Å, order 0.83", "H–O 0.97 Å, order 0.90"], "forming": ["Ti–O 2.41 Å, order 0.29", "H–O 1.93 Å, order 0.03"], "charge_on_the_first_reactants_atoms_e": -0.12}]}], "rates": {"°C": [100, 200, 300, 400], "log10_rate_constant_cm3_per_molecule_and_s": {"ωB97M-V": [-16.3, -16.1, -15.9, -15.8], "PW6B95-D3(BJ)": [-17.2, -16.8, -16.5, -16.3], "PBE0-D3(BJ)": [-16.1, -16.0, -15.8, -15.7], "r²SCAN-D4": [-14.8, -14.9, -14.9, -14.9], "range": [2.4, 1.9, 1.6, 1.4]}, "ωB97M-V_log10_chance_per_collision": [-7.0, -6.8, -6.6, -6.5], "ωB97M-V_limited_at_300_°C_by": "a saddle", "ωB97M-V_tunnelling_factor_at_the_highest_saddle": [1.0, 1.0, 1.0, 1.0]}, "run_times": ["search over shapes, conformers and spins, with the learned potential OrbMol-v2, 2 runs (39 to 45 atoms): 238 to 261 s each on 16 vCPUs (AMD EPYC).", "ωB97X-D3(BJ) relaxations and vibrations, and single points in four functionals, in PySCF, 2 runs (39 to 45 atoms): 4,806 to 8,391 s each on 32 vCPUs (AMD EPYC, Intel Xeon).", "search over shapes, conformers and spins, with the learned potential OrbMol-v2, 2 runs (6 to 12 atoms): 12 to 19 s each on 4 vCPUs (AMD EPYC).", "ωB97X-D3(BJ) relaxations and vibrations, and single points in four functionals, in PySCF, 2 runs (6 to 12 atoms): 31 to 201 s each on 4 vCPUs (AMD EPYC).", "search for a reaction's path, with the learned potential OrbMol-v2 (51 atoms): 5,151 s on 16 vCPUs (AMD EPYC).", "ωB97X-D3(BJ) saddle search and vibrations, and single points in four functionals, in PySCF (51 atoms): 16,462 s on 32 vCPUs (AMD EPYC).", "ωB97X-D3(BJ) relaxation of a complex, its vibrations, and single points in four functionals, in PySCF, 2 runs (51 atoms): 17,512 to 26,770 s each on 32 vCPUs (AMD EPYC).", "search for a reaction's path, with the learned potential OrbMol-v2 (51 atoms): 3,300 s on 32 vCPUs (AMD EPYC)."]}